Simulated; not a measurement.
{"property": "segregation of a dopant, solute or vacancy to a planar fault", "host": "Al3Sc", "host_structure": "L1₂", "fault": "antiphase boundary on (1 1 1), with a shift of 1/2[1 -1 0]", "guest": "Cu on a site of Al", "series": ["Guests on sites of Al at the antiphase boundary on (1 1 1), with a shift of 1/2[1 -1 0] in L1₂ Al3Sc"], "definition": "A segregation energy is that of the cell with the guest at a site, less that with it at the reference, 10.6 Å from the fault's middle. A negative one means that the fault binds the guest.", "method": "r²SCAN in VASP 6.6.1, with plane waves and PAW, in a fixed periodic cell of 120 sites, in which the faults lie 24 Å apart and the guest 10.0 Å from its images. The learned potential PET-MAD, which knows no charge, relaxed 15 starts, with the guest or its neighbours pushed off each site. r²SCAN relaxed every atom, from each ideal site, with no shake to break a start's symmetry. It took the PAW files Sc_sv, Al and Cu, and our own optimiser moved the atoms. Any Bader charges are critic2's, on VASP's grid, and any moments are within the PAW spheres. The plane waves had a cutoff of 370 eV, with Gaussian smearing of 0.2 eV, and energies are taken to zero width. It was relaxed on 3×3×1 k-points, and its energy is on 7×7×2. Each final structure was run with and without spin, on the coarser mesh, and the lower state kept. PBEsol and RPBE repeated the main sites as single points on r²SCAN's structures, at 370 and 370 eV. The structures were scaled by 0.997 for PBEsol and 1.012 for RPBE, which brings the pure host to that functional's own volume. There is no spin–orbit coupling, and no vibration or temperature. Neighbours are listed out to 3.52 Å, or to 1.22 times the nearest one's distance if that is more. The clean fault's and the perfect crystal's values are from smaller cells, with their own meshes and cutoffs.", "known_errors": "These segregation energies haven't been checked against measurements. Wider or longer cells, or denser k-meshes, moved the energies of ten substitutional solutes in nonmagnetic elemental metals by 0.005 eV (5%) on average, and at most by 0.02. Larger cells weren't tried in compounds. A search with three times the starts and no symmetry changed one of 13 cases drawn at random, none of them an interstitial, by over 0.01 eV. That was Ni in TiN, by 0.06, which can leave its site in several directions. A metal's expansion is an estimate, corrected by the finer mesh's stress and a guessed stiffness, and can differ by 0.05 Å from its relaxed structure's. Any checks and tests that are quoted were made in another program, our DFT code, on like cells. On six nonmagnetic solutes in metals, the two programs' segregation energies differed on average by 0.005 eV (6%) in r²SCAN, and 0.006 (9%) in PBEsol and RPBE.", "segregation_energy_on_the_site_nearest_the_fault's_middle_eV": {"r2SCAN": 0.26, "PBEsol": 0.265, "RPBE": 0.258}, "agreement": "The methods agree on the sign. They span 0.007, or 3% of their mean size.", "lowest_site_near_the_fault": {"height_ang": -1.1, "segregation_energy_eV": {"r2SCAN": 0.135, "PBEsol": 0.158, "RPBE": 0.138}}, "sites": [{"height_ang": -1.05, "segregation_energy_eV": {"r2SCAN": 0.26, "PBEsol": 0.265, "RPBE": 0.258}, "r2SCAN": {"without_the_guest": {"neighbours_ang": "1 Al at 2.795, 2 Al at 2.882, 1 Sc at 2.892, 2 Al at 2.897, 1 Sc at 2.900, 1 Al at 2.917, 1 Al at 2.965, 1 Sc at 2.984, 1 Al at 2.989, 1 Sc at 3.034"}, "neighbours_ang": "1 Al at 2.750, 1 Al at 2.765, 1 Al at 2.775, 1 Al at 2.822, 1 Al at 2.850, 1 Al at 2.878, 1 Al at 2.897, 1 Sc at 2.901, 1 Al at 2.904, 1 Sc at 2.915, 1 Sc at 2.993, 1 Sc at 3.049", "move_off_the_site_ang": 0.06, "bader_charge_e": -1.0, "segregation_on_the_coarser_mesh_eV": 0.268}}, {"height_ang": -1.1, "segregation_energy_eV": {"r2SCAN": 0.135, "PBEsol": 0.158, "RPBE": 0.138}, "r2SCAN": {"without_the_guest": {"neighbours_ang": "1 Al at 2.862, 2 Al at 2.881, 2 Sc at 2.893, 2 Al at 2.898, 2 Al at 2.917, 1 Sc at 2.929, 2 Al at 2.946"}, "neighbours_ang": "1 Al at 2.687, 2 Al at 2.818, 2 Al at 2.834, 2 Al at 2.874, 2 Sc at 2.921, 2 Al at 2.969, 1 Sc at 2.999", "move_off_the_site_ang": 0.1, "bader_charge_e": -0.8, "segregation_on_the_coarser_mesh_eV": 0.137}}, {"height_ang": -3.53, "segregation_energy_eV": {"r2SCAN": 0.187}, "r2SCAN": {"without_the_guest": {"neighbours_ang": "1 Sc at 2.831, 1 Al at 2.870, 1 Al at 2.880, 3 Sc at 2.888, 2 Al at 2.897, 1 Al at 2.904, 1 Al at 2.909, 1 Al at 2.946, 1 Al at 2.965"}, "neighbours_ang": "1 Al at 2.786, 1 Al at 2.794, 1 Al at 2.810, 2 Al at 2.831, 1 Al at 2.849, 1 Sc at 2.850, 1 Al at 2.897, 2 Sc at 2.899, 1 Sc at 2.929, 1 Al at 2.939", "move_off_the_site_ang": 0.04, "bader_charge_e": -0.9, "segregation_on_the_coarser_mesh_eV": 0.181}}, {"height_ang": -10.62, "role": "the reference", "stands_at_eV": 0.0, "r2SCAN": {"without_the_guest": {"neighbours_ang": "1 Sc at 2.883, 5 Al at 2.890, 3 Sc at 2.890, 3 Al at 2.895"}, "neighbours_ang": "4 Al at 2.818, 2 Al at 2.824, 1 Al at 2.829, 1 Al at 2.834, 1 Sc at 2.909, 3 Sc at 2.917", "move_off_the_site_ang": 0.0, "bader_charge_e": -0.9}}, {"height_ang": -10.62, "segregation_energy_eV": {"r2SCAN": -0.001}, "r2SCAN": {"without_the_guest": {"neighbours_ang": "1 Sc at 2.883, 4 Al at 2.889, 3 Sc at 2.889, 4 Al at 2.894"}, "neighbours_ang": "6 Al at 2.821, 2 Al at 2.831, 2 Sc at 2.912, 2 Sc at 2.916", "move_off_the_site_ang": 0.01, "bader_charge_e": -0.9, "segregation_on_the_coarser_mesh_eV": -0.013}}], "relaxation_volume_at_the_reference_from_the_cell's_pressure_r2SCAN_ang3": -3.7, "clean_fault_r2SCAN": {"energy_mJ_per_m2": 604, "expansion_along_the_normal_ang": 0.19, "volume_for_each_site_ang3": 17.21}, "perfect_crystal_r2SCAN": {"space_group": "Pm-3m (221)", "unstrained_cell_to_which_the_indices_refer": {"a_ang": 4.086, "b_ang": 4.086, "c_ang": 4.086, "alpha": 90.0, "beta": 90.0, "gamma": 90.0}, "bulk_modulus_at_fixed_shape_and_sites_GPa": 94}, "structures_r2SCAN": {"about": "The atoms are those nearest the guest, in Å from it, with z along the fault's normal.", "cell_ang": [[8.668, -5.004, 0.0], [0.0, 10.009, 0.0], [-1.323, -0.764, 23.809]], "at_a_height_of_-1.05_ang": ["Cu 0.000 0.000 0.000", "Al -1.384 -0.745 2.257", "Al 1.420 -0.749 2.251", "Al 2.774 0.023 -0.053", "Al 1.395 -2.453 -0.004", "Al -2.850 0.045 -0.016", "Al -0.016 -1.599 -2.393", "Al -1.460 2.502 0.012", "Sc -1.485 -2.486 -0.168", "Al 1.370 0.835 -2.420", "Sc 1.409 2.545 -0.177", "Sc -1.494 0.869 -2.443", "Sc 0.024 1.756 2.492", "Al 0.030 -3.271 2.310", "Al -2.867 1.761 2.319", "Al 2.835 -1.646 -2.464", "Al 2.915 1.746 2.308", "Al -2.941 -1.638 -2.442", "Al -0.056 3.365 -2.455", "Al -4.290 -0.742 2.338", "Sc 4.292 -2.467 -0.185", "Sc 4.273 0.858 -2.438", "Sc -2.859 -3.250 2.512", "Sc 0.052 -1.568 4.756", "Sc 1.398 -4.143 -2.449", "Al -0.043 5.030 -0.042", "Sc 2.916 -3.252 2.509", "Al 2.852 3.370 -2.455", "Al -1.418 4.254 2.344", "Al -1.408 0.925 4.775"], "at_the_reference": ["Cu 0.000 0.000 0.000", "Al 2.817 -0.002 0.004", "Al 1.407 0.815 -2.301", "Al -0.004 -1.628 -2.301", "Al 1.410 -2.441 0.003", "Al -1.417 2.444 0.004", "Al -2.824 0.004 0.005", "Al -0.002 1.632 2.311", "Al -1.417 -0.818 2.314", "Sc 1.452 -0.841 2.376", "Sc 1.454 2.527 0.002", "Sc -1.462 -2.524 0.002", "Sc -1.462 0.842 -2.381", "Al -0.005 3.333 -2.352", "Al 2.878 1.668 2.364", "Al -2.890 -1.665 -2.352", "Al -0.008 -3.330 2.364", "Al 2.892 -1.672 -2.362", "Al -2.904 1.675 2.375", "Sc 1.436 -0.830 -4.699", "Sc 4.322 0.833 -2.351", "Sc 1.438 -4.162 -2.350", "Sc -1.447 4.162 2.348", "Sc -4.331 -0.832 2.349", "Al 2.880 3.336 -2.359", "Sc 4.331 -2.502 0.001", "Al -2.884 -3.333 2.368", "Al -0.006 1.670 -4.717", "Al 2.889 -3.333 2.364", "Al -0.004 5.005 0.004"]}, "run_times": ["r²SCAN relaxation of the perfect crystal, in VASP (4 atoms): 449 s on 16 vCPUs (AMD EPYC).", "a search of a boundary's structures on the learned potential PET-MAD (40 atoms): 44 s on 16 vCPUs (AMD EPYC).", "r²SCAN relaxation of a fault, with single points of it and of the perfect crystal, in VASP (40 atoms): 6,712 s on 32 vCPUs (AMD EPYC).", "a search of a guest's sites and forms on the learned potential PET-MAD (120 atoms): 34 s on 16 vCPUs (Intel Xeon).", "r²SCAN runs of the wide cell without a guest, in VASP, 2 runs (120 atoms): 5,730 to 8,049 s each on 32 vCPUs (AMD EPYC).", "r²SCAN relaxation and single point of a guest at one site, in VASP, 5 runs (120 atoms): 6,171 to 11,488 s each on 32 vCPUs (AMD EPYC).", "PBEsol search for the perfect crystal's volume, in VASP (4 atoms): 79 s on 16 vCPUs (AMD EPYC).", "PBEsol single points on r²SCAN's structures, in VASP, 3 runs (120 atoms): 4,655 to 9,982 s each on 32 vCPUs (AMD EPYC).", "RPBE search for the perfect crystal's volume, in VASP (4 atoms): 104 s on 16 vCPUs (AMD EPYC).", "RPBE single points on r²SCAN's structures, in VASP, 3 runs (120 atoms): 4,862 to 8,540 s each on 32 vCPUs (AMD EPYC, Intel Xeon)."]}